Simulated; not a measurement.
{"film": "amorphous In–Hf–Zn oxide (In:Hf:Zn = 3:1:2)", "defect": "one H in an oxygen vacancy", "series": "Single H atoms in oxygen vacancies in amorphous In–Hf–Zn oxide (In:Hf:Zn = 3:1:2), from site to site", "method": "Plane-wave PAW DFT in our DFT code, at the one k-point (¼, ¼, ¼) and at the film's own fixed lattice. r²SCAN found the structures, with the middle of a smooth cutoff at 330 eV in the searches and then at 540 eV. HSE06, DD-PBE0 and HISS are single points at those structures, at 510 eV. DD-PBE0 has 1/ε∞ = 0.251 of exact exchange, by the film's calculated ε∞, and HISS is a double range-separated hybrid. An even number of electrons was relaxed without spin, and then tested for a lower magnetic state in r²SCAN, but in the hybrids only at saddles with a narrow gap. \"HSE06, relaxed\" is no single point, but has each structure converged again in HSE06. At each charge DFT relaxed starting structures about the site, and for a full shell that stayed there a learned potential proposed more. The lowest form at the site was taken, which needn't be the lowest in the cell. Where hops were searched, it then settled, step by step, into any lower minimum that it reaches with its electrons kept, either over less than 0.2 eV or, if that minimum is no hop away, by a way no higher than its lowest hop. Values are for the settled form unless they say otherwise. Only forms with the H on metal were searched, and a hydroxyl beside trapped electrons may lie lower, as one did by 1.1 eV in r²SCAN in a cell of amorphous SnO₂. Further electrons count as the defect's if a metal within 4.2 Å of the H has a good share of them, so their trap may be a new bond beside it. Some starts at −1 moved metals, an O or the H by 1 to 3 Å to make room for one, and how fast such a form arises is unknown. The learned potential followed up only the first round of those starts, and only where that gave a new or lower form. A hop moves an O or H by over 1.5 Å to another site, or changes what an H is bonded to. It keeps any trapped electrons at every minimum and saddle on its way, and in r²SCAN has a barrier back of at least 0.15 eV. Its barrier is r²SCAN's highest saddle over the start, with no zero-point energy or correction for images. Where it has several, those within 0.1 eV of that one were tested too, and some lower ones, as where its prefactor is large. Its rate adds the waiting time over any of them that lengthens the wait by a quarter or more in some method. An untested one may still be the slowest. A rate is along that one way, and counts no time in any minimum but the start. A hop's end may fall further. A single hop may be undone, so these aren't the activation energies of diffusion. Climbing-image nudged elastic bands (NEBs) ran towards the likeliest neighbouring minima. A saddle was sought at each hump, and any that converged was relaxed down both sides, until saddles, or NEBs with no hump, joined the two ends, or a few rounds had run. The lowest hops found are given, with each sort of end in turn. Rates are from harmonic transition-state theory with quantum modes and no thermal expansion, times Skodje and Truhlar's tunnelling factor for a parabolic barrier. A prefactor is one saddle's rate divided by exp(−barrier/kT), so it includes the zero-point energy, which the barrier leaves out. Every method's rate has r²SCAN's prefactor, in which any other mode within 15 cm⁻¹ of zero counts as 15. The modes are the whole cell's, at the lower cutoff. Structures and charges are r²SCAN's. A metal counts as bonded to O and to H within 2.65 and 2.45 Å for In, 2.75 and 2.45 Å for Hf and 2.5 and 2.25 Å for Zn. A bond to O is broken or made if it passes that by 0.15 Å on both sides. Coordinates are in Å from the O, the vacant site, the H or the middle of two H.", "film's_making": "The film is modelled by 6 cubic and periodic cells of 145 atoms, with no surface and no hydrogen of their own. They're fully oxidised (In at +3, Hf at +4, Zn at +2), so no cation dopes them, and they have no carriers. A learned potential cooled each from a melt, at 30 K/ps from 1,900 to 700 K, at no pressure. Its cations began mixed at random, and cells so small can't show whether they would separate. 1 more of this film's cells was dropped for beginning to crystallise. r²SCAN relaxed the cells to zero pressure, though a cube keeps a shear stress, mostly of 1 to 2 GPa, and aged them: it put a vacancy (neutral, and +2) or a proton at each O, or a hydride beside each metal atom, relaxed, undid that and relaxed again, and kept forms that were over 0.04 eV lower with no O–O or metal–metal bond. A wider search can still find lower ones. A sputtered or ALD film isn't made so, and its structure may differ.", "known_errors": "A random sample of defects was repeated, across some tens of amorphous oxides of In or Sn with various other cations. At the same structures, 55 r²SCAN barriers differed in VASP by 0.04 eV (root mean square; 5% of their mean). Against the RPA at the same structures, 227 barriers differed by 14% of their mean in r²SCAN, 8% in HSE06, 7% in DD-PBE0 and 18% in HISS (root mean squares). On average r²SCAN's were 7% lower, and HISS's 7% higher. The following tests are of the same methods in amorphous In–Ga–Zn oxides, and not in this film. At 34 sites r²SCAN's search was repeated with twice the effort and another seed. Of their 50 lowest barriers, 37 stayed within 0.05 eV. The rest moved by a median of 24%, and three several-fold, mostly as the defect began in another form. At the full cutoff and with opposite finite differences, 12 hops' r²SCAN prefactors moved by 0.08 of a decade (root mean square; 20%), but the harmonic approximation itself wasn't tested. Converged again in cells eight times as large, in r²SCAN at the lower cutoff, 61 barriers moved by 0.10 eV (root mean square; 12% of their mean), and most where the defect rearranges the film widely. Nine more had saddles whose filled level lay over r²SCAN's conduction edge or within 0.3 eV of it, and at least four of those ionised. Even with their electrons kept at the defect, the nine fell by 25% on average (17% in HSE06 at those structures), and two by over 75%.", "lab_check": "Nothing that this method gives for defects in this film has been checked against measurements. Against six measured amorphous oxides with Sn or Mg, HSE06's gaps were on average 31% too narrow, and HISS's and DD-PBE0's 12 and 15% off (root mean squares). What follows is of the same method in oxides of In, Ga and Zn alone. We found no measured barrier or rate that is known to be this defect's, so these values are unchecked. Models of films' anneals and transistors' drift that were built on like calculations have missed their tests against measurements.", "cell": {"atoms": "In30 Hf10 Zn20 O85", "side_Å": 12.27, "film's_density_g/cm³": 7.16}, "site": "cell 4, site 125 (Hf2), an O that was chosen at random, apart from its cell's others", "charges": [{"charge": "+1", "start": {"vacant_O_site_in_the_perfect_film": {"its_metals_(and_how_many_O_each_has)": "Hf at 1.95 Å (6 O), Hf at 2.01 Å (6 O)", "Bader_charge_e": -1.32, "electron's_potential_energy_over_the_mean_at_O_eV": 0.32}, "hydrogen_is": "H on metal", "hydrogen": [{"nearest_O_Å": 2.432, "its_metals": "Hf at 1.96 Å (5 O), Hf at 2.00 Å (5 O)", "Bader_charge_e": -0.63}]}, "search": "36 relaxations at neighbouring places, 12 NEBs and 12 saddles", "ionising": "It can give electrons to the conduction band, as it becomes a hydroxyl. In r²SCAN the lowest such way found has its top 1.91 eV over the start. That is only an upper bound, and has no rate, since the band lies well over its true edge at this k-point.", "hops": [{"hop": "H moves among the metals", "saddles_on_the_way": 1, "H_moves_Å": [3.13], "film's_change": {"furthest_move": "O by 1.94 Å", "move_over_0.5_Å": "2 O", "bonds_broken": "1 In–O and 1 Zn–O", "bonds_made": "2 In–O, 1 Hf–O and 1 Zn–O"}, "saddle": {"its_unstable_mode_moves_most": "O", "hydrogen": [{"nearest_O_Å": 2.552, "its_metals": "Hf at 2.07 Å (5 O), In at 2.16 Å (5 O)", "Bader_charge_e": -0.59}], "moving_O's_metals": "Zn at 1.94 Å (4 O), Hf at 1.95 Å (5 O), In at 2.23 Å (5 O)", "atoms_within_3.5_Å_of_the_moving_O_xyz": "O 0.00 0.00 0.00; Zn -0.34 -1.91 0.14; Hf 1.10 1.12 1.16; In -1.46 0.53 -1.60; H -2.52 0.66 0.27; O -1.91 -1.50 -1.22; O 2.06 1.71 -0.70; In 2.00 0.09 -2.09; O 1.35 -2.74 0.50; O 0.14 0.10 -3.12; O -1.44 2.55 -1.18; O 0.84 0.46 3.04; O 2.88 0.15 1.39", "imaginary_wavenumber_cm⁻¹": 68}, "end": {"hydrogen_is": "H on metal", "hydrogen": [{"nearest_O_Å": 2.72, "its_metals": "Zn at 1.69 Å (4 O), In at 1.99 Å (4 O)", "Bader_charge_e": -0.47}]}, "end_over_the_start_eV": {"r²SCAN": -0.05, "HSE06": 0.02, "DD-PBE0": 0.02, "HISS": 0.13, "HSE06, relaxed": 0.01}, "barrier_eV": {"r²SCAN": 0.72, "HSE06": 0.76, "DD-PBE0": 0.76, "HISS": 0.84, "HSE06, relaxed": 0.76}, "barrier's_range_across_methods": {"eV": 0.12, "percent_of_their_mean": 16}, "zero-point_change_eV": -0.05, "rates": {"100 °C": {"prefactor_THz": 54.0, "log10_of_the_rate_per_second": {"r²SCAN": 4.0, "HSE06": 3.5, "DD-PBE0": 3.5, "HISS": 2.3, "HSE06, relaxed": 3.5}, "range_in_decades": 1.6, "H's_rate_over_D's": 1.3}, "250 °C": {"prefactor_THz": 42.0, "log10_of_the_rate_per_second": {"r²SCAN": 6.7, "HSE06": 6.3, "DD-PBE0": 6.3, "HISS": 5.5, "HSE06, relaxed": 6.3}, "range_in_decades": 1.2, "H's_rate_over_D's": 1.2}, "400 °C": {"prefactor_THz": 37.0, "log10_of_the_rate_per_second": {"r²SCAN": 8.2, "HSE06": 7.9, "DD-PBE0": 7.9, "HISS": 7.2, "HSE06, relaxed": 7.9}, "range_in_decades": 0.9, "H's_rate_over_D's": 1.1}}}, {"hop": "H moves among the metals", "saddles_on_the_way": 2, "H_moves_Å": [2.28], "film's_change": {"furthest_move": "O by 2.21 Å", "move_over_0.5_Å": "4 O and 1 In", "bonds_broken": "3 In–O and 2 Zn–O", "bonds_made": "1 In–O, 1 Hf–O and 3 Zn–O"}, "saddle": {"its_unstable_mode_moves_most": "H", "hydrogen": [{"nearest_O_Å": 2.352, "its_metals": "Zn at 1.67 Å (3 O), Hf at 2.02 Å (5 O)", "Bader_charge_e": -0.52}], "atoms_within_3.5_Å_of_the_moving_H_xyz": "H 0.00 0.00 0.00; Zn -0.28 -1.11 -1.22; Hf 0.85 1.66 -0.77; O 0.76 1.65 1.49; O 0.03 0.56 -2.35; O -1.99 0.03 1.41; O 2.64 0.77 -0.43; O 1.31 -2.19 -1.35; In -0.49 0.59 2.79; O -1.66 -2.31 -0.55; Zn -1.49 -2.07 1.41; Zn 2.54 0.69 1.56; O 2.93 -1.15 1.27; Hf -3.00 1.68 0.51", "imaginary_wavenumber_cm⁻¹": 65}, "end": {"hydrogen_is": "H on metal", "hydrogen": [{"nearest_O_Å": 2.443, "its_metals": "Zn at 1.60 Å (3 O), Hf at 2.03 Å (5 O)", "Bader_charge_e": -0.5}]}, "end_over_the_start_eV": {"r²SCAN": 0.28, "HSE06": 0.34, "DD-PBE0": 0.35, "HISS": 0.48, "HSE06, relaxed": 0.34}, "barrier_eV": {"r²SCAN": 1.45, "HSE06": 1.57, "DD-PBE0": 1.57, "HISS": 1.82, "HSE06, relaxed": 1.57}, "barrier's_range_across_methods": {"eV": 0.38, "percent_of_their_mean": 24}, "zero-point_change_eV": -0.08, "rates": {"100 °C": {"prefactor_THz": 10000.0, "log10_of_the_rate_per_second": {"r²SCAN": -3.5, "HSE06": -5.1, "DD-PBE0": -5.3, "HISS": -8.6, "HSE06, relaxed": -5.2}, "range_in_decades": 5.1, "H's_rate_over_D's": 1.0}, "250 °C": {"prefactor_THz": 8700.0, "log10_of_the_rate_per_second": {"r²SCAN": 2.0, "HSE06": 0.8, "DD-PBE0": 0.8, "HISS": -1.6, "HSE06, relaxed": 0.8}, "range_in_decades": 3.6, "H's_rate_over_D's": 1.0}, "400 °C": {"prefactor_THz": 8100.0, "log10_of_the_rate_per_second": {"r²SCAN": 5.1, "HSE06": 4.2, "DD-PBE0": 4.1, "HISS": 2.2, "HSE06, relaxed": 4.2}, "range_in_decades": 2.8, "H's_rate_over_D's": 1.0}}, "notes": ["Its prefactor is unusually large, as the modes are much softer at the saddle. The harmonic rate may be too high, or another of its saddles may limit it."]}, {"hop": "H moves among the metals", "saddles_on_the_way": 1, "H_moves_Å": [2.67], "film's_change": {"furthest_move": "O by 2.03 Å", "move_over_0.5_Å": "5 O and 1 In", "bonds_broken": "3 In–O and 3 Zn–O", "bonds_made": "2 In–O, 2 Hf–O and 3 Zn–O"}, "saddle": {"its_unstable_mode_moves_most": "H", "hydrogen": [{"nearest_O_Å": 2.404, "its_metals": "Hf at 1.98 Å (6 O), In at 2.15 Å (4 O)", "Bader_charge_e": -0.58}], "atoms_within_3.5_Å_of_the_moving_H_xyz": "H 0.00 0.00 0.00; Hf -0.81 -1.61 0.81; In -1.21 0.76 -1.61; O 0.20 -0.56 2.33; O -2.25 -0.71 -0.54; O 0.84 -2.33 -0.48; O -0.44 2.43 -0.57; O 2.50 0.62 0.44; O 0.39 -0.10 -2.59; Hf 2.53 -1.32 -0.10; Hf 1.60 2.43 -0.15; Zn -1.19 2.29 1.37; Zn 1.55 0.84 2.64; O 0.83 2.62 1.91", "imaginary_wavenumber_cm⁻¹": 62}, "end": {"hydrogen_is": "H on metal", "hydrogen": [{"nearest_O_Å": 2.344, "its_metals": "Zn at 1.68 Å (5 O), Hf at 2.03 Å (6 O)", "Bader_charge_e": -0.53}]}, "end_over_the_start_eV": {"r²SCAN": 1.01, "HSE06": 1.12, "DD-PBE0": 1.12, "HISS": 1.4, "HSE06, relaxed": 1.11}, "barrier_eV": {"r²SCAN": 1.47, "HSE06": 1.5, "DD-PBE0": 1.51, "HISS": 1.73, "HSE06, relaxed": 1.5}, "barrier's_range_across_methods": {"eV": 0.26, "percent_of_their_mean": 17}, "zero-point_change_eV": -0.06, "rates": {"100 °C": {"prefactor_THz": 170.0, "log10_of_the_rate_per_second": {"r²SCAN": -5.6, "HSE06": -6.1, "DD-PBE0": -6.1, "HISS": -9.2, "HSE06, relaxed": -6.1}, "range_in_decades": 3.6, "H's_rate_over_D's": 1.1}, "250 °C": {"prefactor_THz": 140.0, "log10_of_the_rate_per_second": {"r²SCAN": 0.0, "HSE06": -0.3, "DD-PBE0": -0.4, "HISS": -2.6, "HSE06, relaxed": -0.4}, "range_in_decades": 2.5, "H's_rate_over_D's": 1.1}, "400 °C": {"prefactor_THz": 120.0, "log10_of_the_rate_per_second": {"r²SCAN": 3.1, "HSE06": 2.8, "DD-PBE0": 2.8, "HISS": 1.1, "HSE06, relaxed": 2.8}, "range_in_decades": 2.0, "H's_rate_over_D's": 1.1}}}]}], "note_on_the_runs": "A run of rough relaxations has up to four, with the time of all and the steps of the longest.", "run_times": ["rough r²SCAN relaxations of a search, in our DFT code, 9 runs (145 atoms): 705 to 976 s each on 4 vCPUs (AMD EPYC, Intel Xeon).", "rough r²SCAN bands, with their saddles and descents, in our DFT code, 12 runs (145 atoms): 464 to 3,649 s each on 4 vCPUs (AMD EPYC, Intel Xeon).", "r²SCAN saddle search and single point, in our DFT code, 4 runs (145 atoms): 424 to 794 s each on 8 vCPUs (Intel Xeon).", "single points in HSE06, DD-PBE0, HISS, with the search for lower states, in our DFT code, 6 runs (145 atoms): 41 to 54 s each on one H100.", "HSE06 saddle search and single point, in our DFT code, 3 runs (145 atoms): 32 to 46 s each on one H100.", "r²SCAN relaxation and single point, in our DFT code, 3 runs (145 atoms): 388 to 629 s each on 8 vCPUs (Intel Xeon).", "HSE06 relaxation and single point, in our DFT code, 3 runs (145 atoms): 25 to 33 s each on one H100.", "the whole cell's rough r²SCAN force constants, by finite differences, in our DFT code, 4 runs (145 atoms): 150 to 242 s each on one H100."]}